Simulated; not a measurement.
{"series": "Wet etching by water, helped by ethylenediamine, with 3 further water molecules: Si(SiH₃)–SiH₃, with H or OH on the centre", "what_changes": "the number of OH groups on the centre", "about": "These values are gathered from the members' own records, and the series may have further members that aren't given here. A pair of members is compared in the methods that have both. The methods disagree on it if two put it in opposite orders, each by more than any stated margin, and it's otherwise too close to tell if one is within that margin. Signs are counted likewise. A percentage is null where the mean size is within the margin. Agreement between methods doesn't show that they're right.", "quantities": [{"quantity": "the free-energy barrier at 25 °C, in kJ/mol, as the largest rise from the separate reactants, their complex or an intermediate", "methods_and_checks": ["Each cluster is a free molecule, whose name gives the bond that breaks after a dash, or as atoms 1 and 2 of its SMILES, and one step's rate isn't a film's etch rate. The functionals' values are def2-TZVPD single points by PySCF 2.15.1, in SMD water unless another continuum is named, on B3LYP-D4's structures, which a learned potential proposed, and with B3LYP-D4's vibrations. Any CCSD(T) is Psi4 1.11's DLPNO, with MP2's correction to the basis limit and ωB97M-V's solvation. The separate reactants are the cluster alone, and the etchant with its waters, each at 1 mol/L but for water, which is pure. Every method's barrier is along the path whose top is the lowest found by ωB97M-V, though it may start from a minimum beside that path, and every method's highest free energy is on that same path, which needn't be the lowest by the other methods. These calculations missed their check against measurements. ωB97M-V's barriers are 13 kJ/mol (17%) off on average for molecules in water, and order 49 of 53 clearly different pairs rightly, but its differences are about as far off as the measured ones are large. Against films' etch rates it's 27 kJ/mol (30%) off for Si, Ge and their compounds, and 44 (54%) too low for metals' oxides. It orders only 24 of 35 clear pairs of films rightly, and wrongly makes nitride faster than silica in dilute HF, and Ge slower than Si in H₂O₂.", "Water's own path also runs in such a bath, so a barrier above water's doesn't mean that this etchant slows the step."], "members": [{"member": "SiH₂(SiH₃)–SiH₃", "note": "Associative.", "ωB97M-V": 71.6, "PBE0-D3(BJ)": 72.7, "r²SCAN-D4": 75.4, "LC-ωPBE-D3(BJ)": 81.2, "ωB97M-V in C-PCM": 74.6}, {"member": "Si(SiH₃)(OH)₂–SiH₃", "note": "Associative.", "ωB97M-V": 52.5, "PBE0-D3(BJ)": 58.1, "r²SCAN-D4": 52.1, "LC-ωPBE-D3(BJ)": 57.5, "ωB97M-V in C-PCM": 52.7}], "agreement": {"margin": 4.0, "all methods": {"on_each_member's_sign": {"agree": 2, "disagree": 0}, "on_each_pair's_order": {"agree": 1, "disagree": 0}}, "PBE0-D3(BJ) against ωB97M-V": {"on_each_member's_sign": {"agree": 2, "disagree": 0}, "on_each_pair's_order": {"agree": 1, "disagree": 0}, "mean_difference": 3.35, "mean_absolute_difference_as_percent_of_the_mean_size": 5.4, "mean_absolute_difference_in_changes_between_members_as_percent_of_their_mean_size": 23.6}, "r²SCAN-D4 against ωB97M-V": {"on_each_member's_sign": {"agree": 2, "disagree": 0}, "on_each_pair's_order": {"agree": 1, "disagree": 0}, "mean_difference": 1.7, "mean_absolute_difference_as_percent_of_the_mean_size": 3.4, "mean_absolute_difference_in_changes_between_members_as_percent_of_their_mean_size": 22.0}, "LC-ωPBE-D3(BJ) against ωB97M-V": {"on_each_member's_sign": {"agree": 2, "disagree": 0}, "on_each_pair's_order": {"agree": 1, "disagree": 0}, "mean_difference": 7.3, "mean_absolute_difference_as_percent_of_the_mean_size": 11.8, "mean_absolute_difference_in_changes_between_members_as_percent_of_their_mean_size": 24.1}, "ωB97M-V in C-PCM against ωB97M-V": {"on_each_member's_sign": {"agree": 2, "disagree": 0}, "on_each_pair's_order": {"agree": 1, "disagree": 0}, "mean_difference": 1.6, "mean_absolute_difference_as_percent_of_the_mean_size": 2.6, "mean_absolute_difference_in_changes_between_members_as_percent_of_their_mean_size": 14.7}}}, {"quantity": "the path's highest free energy above the separate reactants at 25 °C, in kJ/mol", "methods_and_checks": ["Each cluster is a free molecule, whose name gives the bond that breaks after a dash, or as atoms 1 and 2 of its SMILES, and one step's rate isn't a film's etch rate. The functionals' values are def2-TZVPD single points by PySCF 2.15.1, in SMD water unless another continuum is named, on B3LYP-D4's structures, which a learned potential proposed, and with B3LYP-D4's vibrations. Any CCSD(T) is Psi4 1.11's DLPNO, with MP2's correction to the basis limit and ωB97M-V's solvation. The separate reactants are the cluster alone, and the etchant with its waters, each at 1 mol/L but for water, which is pure. Every method's barrier is along the path whose top is the lowest found by ωB97M-V, though it may start from a minimum beside that path, and every method's highest free energy is on that same path, which needn't be the lowest by the other methods. These calculations missed their check against measurements. ωB97M-V's barriers are 13 kJ/mol (17%) off on average for molecules in water, and order 49 of 53 clearly different pairs rightly, but its differences are about as far off as the measured ones are large. Against films' etch rates it's 27 kJ/mol (30%) off for Si, Ge and their compounds, and 44 (54%) too low for metals' oxides. It orders only 24 of 35 clear pairs of films rightly, and wrongly makes nitride faster than silica in dilute HF, and Ge slower than Si in H₂O₂.", "Water's own path also runs in such a bath, so a barrier above water's doesn't mean that this etchant slows the step."], "members": [{"member": "SiH₂(SiH₃)–SiH₃", "ωB97M-V": 71.6, "PBE0-D3(BJ)": 72.7, "r²SCAN-D4": 75.4, "LC-ωPBE-D3(BJ)": 81.2, "ωB97M-V in C-PCM": 74.6}, {"member": "Si(SiH₃)(OH)₂–SiH₃", "ωB97M-V": 52.5, "PBE0-D3(BJ)": 50.3, "r²SCAN-D4": 41.1, "LC-ωPBE-D3(BJ)": 54.4, "ωB97M-V in C-PCM": 52.7}], "agreement": {"margin": 4.0, "all methods": {"on_each_member's_sign": {"agree": 2, "disagree": 0}, "on_each_pair's_order": {"agree": 1, "disagree": 0}}, "PBE0-D3(BJ) against ωB97M-V": {"on_each_member's_sign": {"agree": 2, "disagree": 0}, "on_each_pair's_order": {"agree": 1, "disagree": 0}, "mean_difference": -0.55, "mean_absolute_difference_as_percent_of_the_mean_size": 2.7, "mean_absolute_difference_in_changes_between_members_as_percent_of_their_mean_size": 17.3}, "r²SCAN-D4 against ωB97M-V": {"on_each_member's_sign": {"agree": 2, "disagree": 0}, "on_each_pair's_order": {"agree": 1, "disagree": 0}, "mean_difference": -3.8, "mean_absolute_difference_as_percent_of_the_mean_size": 12.2, "mean_absolute_difference_in_changes_between_members_as_percent_of_their_mean_size": 79.6}, "LC-ωPBE-D3(BJ) against ωB97M-V": {"on_each_member's_sign": {"agree": 2, "disagree": 0}, "on_each_pair's_order": {"agree": 1, "disagree": 0}, "mean_difference": 5.75, "mean_absolute_difference_as_percent_of_the_mean_size": 9.3, "mean_absolute_difference_in_changes_between_members_as_percent_of_their_mean_size": 40.3}, "ωB97M-V in C-PCM against ωB97M-V": {"on_each_member's_sign": {"agree": 2, "disagree": 0}, "on_each_pair's_order": {"agree": 1, "disagree": 0}, "mean_difference": 1.6, "mean_absolute_difference_as_percent_of_the_mean_size": 2.6, "mean_absolute_difference_in_changes_between_members_as_percent_of_their_mean_size": 14.7}}}]}